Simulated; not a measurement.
{"interface": "coincidence interface of Al(111) with Al-terminated α-Al2O3(0001)", "series": ["Clean interfaces of Al(111) with liners and caps", "Clean interfaces of conductors with Al-terminated α-Al2O3(0001)"], "method": "Plane-wave PAW r²SCAN, at 0 K, with a smooth cutoff centred on 540 eV. The cell is a slab of 155 atoms and 83 Å², with one interface, a dipole correction and 10 Å of vacuum (13 Å in its single points). Its outer faces are bare and free, since a second interface, or a face of the oxide that is held as cut, trades charge with the first across so thin an oxide. The wire, Al, has its own lattice, and its partner is strained to fit. All atoms were relaxed with 3×3 k-points in the plane and 0.25 eV of Gaussian smearing. The works are from single points with 4×4 k-points and 0.2 eV, extrapolated to no smearing, each with a search for lower electronic states, magnetic ones included. A parted cell has 13 Å of vacuum at its cut and 10 Å between its outer faces, and was shaken and relaxed, with one atom of each slab held. No reconstruction of a bare face was searched for. r²SCAN+rVV10, PBEsol and RPBE are single points on those structures, scaled to their own volumes of Al.", "search": "The learned potentials PET-MAD-XS and PET-MAD proposed forms of a slab, in four independent searches. They made 140 relaxations and 192 short anneals, over translations of one crystal and over the number of Al atoms at the interface. DFT's low forms then had 64 anneals of 20 or 40 ps on another learned potential. Those forms include 8 from our other searches of this interface, which had the oxide's back face held as cut, or a thicker oxide. The orientation and the partner's termination were chosen, and not searched. The interface was kept sharp, so mixing and reaction weren't tried. r²SCAN relaxed 51 of the forms. The lowest (on the finer mesh, where several were close), or a more symmetric one within 0.03 eV of it, was given the wire's other layers, shaken and relaxed again. So were 3 rivals, and the choice was made again among those.", "known_errors": "The wire's thickness wasn't tested. A real liner is often amorphous, off its formula or mixed with the wire, and a small cell has no widely spaced misfit dislocations.", "lab_check": "This sort missed its lab check, of works of adhesion. Differences between pairs were off by 1.35 J/m², or 143% of their measured size. Ours was the weakest of the one to three interfaces that we calculated for a pair. Those are at 0 K, and their bare faces can be far more reactive than real ones, while most measurements were made hot.", "works": {"about": "The work of adhesion parts the two materials, and leaves a perfect face of Al, for which any atoms come from or go to its bulk. Where the interface had moved the partner's atoms far, its face was also relaxed as cut, and the lower one counts. The work of separation leaves each face with the atoms that it had at the interface, in the nearest minimum, which needn't be their lowest. The last work parts the wire itself, and leaves its 15 nearest atoms in the cell on the partner, in the nearest minimum. The cut just behind its first, partial layer wasn't tried, and may be weaker.", "work_of_adhesion_J_m2": {"r²SCAN": 0.91, "r²SCAN+rVV10": 1.21, "PBEsol": 0.96, "RPBE": 0.5}, "work_of_separation_J_m2": {"r²SCAN": 1.54, "r²SCAN+rVV10": 1.84, "PBEsol": 1.56, "RPBE": 1.01}, "work_of_parting_within_the_wire_J_m2": {"r²SCAN": 1.74, "r²SCAN+rVV10": 2.01, "PBEsol": 1.88, "RPBE": 1.45}, "weaker_cut_by_the_works_of_separation_and_of_parting": {"between the materials": ["r²SCAN", "r²SCAN+rVV10", "PBEsol", "RPBE"]}}, "r²SCAN": {"surface_cells_of_wire_and_partner": [3, 1], "angle_between_their_shortest_lattice_vectors_deg": 30.0, "wire_strain_percent": 0, "partner_principal_strains_percent": [2.8, 2.8], "wire_thickness_A": 13.6, "partner_thickness_A": 7.3, "wire_atoms_in_a_full_layer": 12, "wire_atoms_added_at_the_interface": 3, "wires_outer_layers": [{"atoms": 3, "spacing_from_the_partners_first_layer_A": 0.41}, {"atoms": 12, "spacing_from_the_partners_first_layer_A": 2.48}], "pairs_across_the_interface": {"Al-Al": {"shortest_A": 2.62, "within_2.9_A": {"pairs_per_nm2": 10.9, "mean_A": 2.78}}, "Al-O": {"shortest_A": 1.91, "within_2.24_A": {"pairs_per_nm2": 10.9, "mean_A": 1.92}}}, "thicknesses": "They're between each material's outermost atoms.", "layers": {"the wire's first layer": {"Al": {"atoms": 3, "range_of_heights_A": 0.0}}, "the wire's second layer": {"Al": {"atoms": 12, "range_of_heights_A": 0.04}}, "the partner's first layer": {"Al": {"atoms": 4, "range_of_heights_A": 0.05}}, "the wire's middle": {"Al": {"atoms": 24}}, "the partner's middle": {"Al": {"atoms": 8}, "O": {"atoms": 24}}}, "work_functions_of_the_bare_faces_eV": {"wire": 4.12}, "with_more_or_fewer_of_the_wires_atoms": {"about": "These are on the relaxations' mesh, with atoms taken from or given to bulk Al. The search's slabs have only about 8 Å of the wire, with a free face, and could slide and rebuild."}}, "structure": {"about": "The slab's repeat, relaxed in r²SCAN, in Å. The interface is at z = 15.67, with the wire below it, and x is the wire's [-101].", "cell": [[8.475, -4.893, 0.0], [0.0, 9.786, 0.0], [0.0, 0.0, 31.333]], "atoms": ["Al 5.643 4.891 2.731", "Al 7.053 -2.451 2.745", "Al 7.054 2.449 2.745", "Al 2.822 4.891 2.745", "Al 4.233 7.335 2.750", "Al 8.464 4.891 2.750", "Al 4.232 2.449 2.750", "Al 5.643 -0.002 2.759", "Al 1.407 2.445 2.759", "Al 1.405 7.338 2.759", "Al 2.818 -0.001 2.760", "Al 8.468 -0.001 2.764", "Al 5.642 6.518 5.061", "Al 4.235 4.077 5.061", "Al 7.052 4.080 5.061", "Al 8.464 -3.268 5.068", "Al 5.641 1.635 5.068", "Al 2.824 6.522 5.068", "Al 4.236 -0.820 5.072", "Al 1.400 8.966 5.072", "Al 7.054 -0.817 5.072", "Al 2.819 1.636 5.072", "Al 1.407 4.075 5.072", "Al 8.469 1.631 5.072", "Al 7.054 5.709 7.337", "Al 5.645 3.261 7.337", "Al 4.230 5.705 7.337", "Al 5.646 -1.639 7.340", "Al 2.823 3.266 7.340", "Al 8.461 3.262 7.340", "Al 2.816 8.154 7.343", "Al 1.407 0.816 7.343", "Al 8.469 -1.636 7.343", "Al 4.232 0.812 7.343", "Al 1.409 5.709 7.343", "Al 7.052 0.815 7.343", "Al 5.643 4.891 9.628", "Al 7.061 -2.447 9.639", "Al 2.815 4.896 9.639", "Al 7.053 2.440 9.639", "Al 8.471 -4.887 9.644", "Al 4.223 7.337 9.644", "Al 4.235 2.439 9.644", "Al 2.818 -0.001 9.649", "Al 1.409 2.447 9.652", "Al 5.644 -0.006 9.652", "Al 1.402 7.340 9.652", "Al 8.468 -0.001 9.657", "Al 5.640 6.521 11.900", "Al 4.234 4.074 11.900", "Al 7.056 4.080 11.900", "Al 8.471 -3.259 11.941", "Al 5.645 1.625 11.941", "Al 2.814 6.523 11.941", "Al 1.401 8.965 11.942", "Al 4.237 -0.818 11.942", "Al 2.817 1.636 11.942", "Al 7.047 -0.810 11.944", "Al 1.405 4.065 11.944", "Al 0.004 6.527 11.944", "Al 7.024 5.710 14.194", "Al 5.661 3.286 14.194", "Al 4.244 5.678 14.194", "Al 2.869 -1.630 14.222", "Al 1.382 0.769 14.222", "Al 4.203 0.857 14.222", "Al 8.408 -1.622 14.229", "Al 7.095 0.861 14.229", "Al 1.427 5.650 14.229", "Al 5.632 -1.698 14.230", "Al 2.881 3.284 14.230", "Al 8.417 3.303 14.230", "Al 1.420 7.334 16.294", "Al 1.395 2.435 16.294", "Al 5.640 0.013 16.294", "Al 8.468 -0.001 16.659", "Al 4.237 2.526 16.712", "Al 8.395 4.857 16.712", "Al 4.297 7.292 16.712", "O 2.714 6.587 17.483", "O 5.639 1.507 17.483", "O 0.101 1.688 17.483", "O 1.412 8.833 17.493", "O 4.345 -0.744 17.493", "O 2.698 1.692 17.493", "O 1.389 3.937 17.503", "O 0.123 6.577 17.503", "O 6.944 -0.732 17.503", "O 4.259 4.104 17.538", "O 7.017 4.087 17.538", "O 5.653 6.484 17.538", "Al 2.818 -0.001 18.299", "Al 2.828 4.882 18.310", "Al 7.059 2.458 18.310", "Al 7.042 -2.451 18.310", "Al 5.643 4.891 18.562", "Al 1.410 7.333 18.915", "Al 5.645 0.005 18.915", "Al 1.399 2.444 18.915", "O 7.067 -3.926 19.613", "O 4.092 5.641 19.613", "O 5.770 3.174 19.613", "O 2.834 -1.493 19.635", "O 4.103 0.758 19.635", "O 1.518 0.731 19.635", "O 1.516 5.627 19.640", "O 7.070 0.949 19.640", "O 8.344 -1.688 19.640", "O 8.371 3.181 19.671", "O 5.760 -1.677 19.671", "O 2.798 3.384 19.671", "Al 8.435 4.897 20.463", "Al 4.242 7.306 20.463", "Al 4.252 2.471 20.463", "Al 8.468 -0.001 20.497", "Al 2.831 4.891 20.923", "Al 7.049 2.456 20.923", "Al 7.049 -2.459 20.923", "Al 2.818 -0.001 20.936", "O 4.224 3.958 21.795", "O 7.161 4.129 21.795", "O 5.545 -3.198 21.795", "O 2.922 6.568 21.796", "O 5.552 1.697 21.796", "O 8.456 -3.376 21.796", "O 8.452 1.513 21.808", "O 1.318 -0.749 21.808", "O 4.216 -0.927 21.808", "O 7.164 -0.773 21.808", "O 2.921 1.672 21.808", "O 1.313 4.148 21.808", "Al 5.643 4.891 22.799", "Al 1.405 7.339 22.815", "Al 5.643 -0.003 22.815", "Al 1.407 2.446 22.815", "Al 8.470 4.892 23.081", "Al 4.230 7.340 23.081", "Al 4.230 2.443 23.081", "Al 8.468 -0.001 23.097", "O 7.015 5.631 23.900", "O 4.317 5.710 23.900", "O 5.598 3.334 23.900", "O 0.076 8.158 23.907", "O 5.598 -1.563 23.907", "O 2.780 3.187 23.907", "O 1.358 0.888 23.909", "O 2.778 8.075 23.909", "O 4.318 0.818 23.909", "O 1.360 5.781 23.914", "O 7.014 0.738 23.914", "O 0.080 3.263 23.914", "Al 2.818 -0.001 23.959", "Al 7.057 -2.449 23.976", "Al 2.819 4.893 23.976", "Al 7.054 2.445 23.976"]}, "run_times": ["r²SCAN relaxation of a bulk crystal, in the DFT code, 2 runs (4 to 30 atoms): 7 to 15 s each on 8 vCPUs (AMD EPYC).", "search for the interface's forms with the learned potentials PET-MAD-XS and PET-MAD, 4 runs (128 atoms): 878 to 1,189 s each on 16 vCPUs (AMD EPYC, Intel Xeon).", "r²SCAN relaxation, in the DFT code, 42 runs (128 to 156 atoms): 31 to 469 s each on 32 vCPUs (AMD EPYC, Intel Xeon).", "r²SCAN relaxation, in the DFT code, 16 runs (128 to 155 atoms): 11 to 23 s each on one H100.", "anneals by molecular dynamics, and relaxations with a learned potential, and not DFT, 10 runs (129 to 132 atoms): 159 to 766 s each on one shared H100.", "r²SCAN single point, in the DFT code, 10 runs (131 to 156 atoms): 7 to 22 s each on one H100.", "r²SCAN+rVV10 relaxation of a bulk crystal, in the DFT code (4 atoms): 8 s on 8 vCPUs (AMD EPYC).", "r²SCAN+rVV10 single point, in the DFT code, 4 runs (152 to 155 atoms): 16 to 25 s each on one H100.", "PBEsol relaxation of a bulk crystal, in the DFT code (4 atoms): 9 s on 8 vCPUs (AMD EPYC).", "PBEsol single point, in the DFT code, 4 runs (152 to 155 atoms): 12 to 21 s each on one H100.", "RPBE relaxation of a bulk crystal, in the DFT code (4 atoms): 7 s on 8 vCPUs (AMD EPYC).", "RPBE single point, in the DFT code, 4 runs (152 to 155 atoms): 13 to 22 s each on one H100."]}